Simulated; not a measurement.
{"series": "Adsorption of the radicals CH3, NH2, OH and F on bare CoSi₂(111), ending in a Si–Co–Si trilayer", "what_changes": "the element", "about": "These values are gathered from the members' own records, and the series may have further members that aren't given here. A pair of members is compared in the methods that have both. The methods disagree on it if two put it in opposite orders, each by more than any stated margin, and it's otherwise too close to tell if one is within that margin. Signs are counted likewise. A percentage is null where the mean size is within the margin. Agreement between methods doesn't show that they're right.", "quantities": [{"quantity": "adsorption energy, in eV", "methods_and_checks": ["Plane-wave PAW DFT, with one adsorbate in a periodic slab's cell. A learned potential proposed the poses, r²SCAN+rVV10 relaxed the best, and the other functionals took its lowest structure, which they relaxed again on metals and left as it was elsewhere, so another form may be lower in them. Each value is for the lowest structure found in which the adsorbate stays whole, counted from the clean slab and the free adsorbate, and is negative for binding. A member that reacted in every start, or in effect in its lowest structure, is missing. Reactions weren't searched for and no barrier was calculated, so a member with no remark on a lower product may be only metastable too. Members can also differ in their cell, as each one's coverage shows, and unlike surfaces in their slab's thickness and in how fully they're ended."], "members": [{"member": "CH3", "note": "0.9 per nm²; C bonded to the surface's Si at 1.89 Å; its class is unchecked against measurements", "r²SCAN+rVV10": -2.39, "rev-vdW-DF2": -2.44, "vdW-DF2": -2.08, "RPBE": -2.06}, {"member": "NH2", "note": "0.9 per nm²; N bonded to the surface's Si at 1.77 Å; its class is unchecked against measurements", "r²SCAN+rVV10": -3.67, "rev-vdW-DF2": -3.58, "vdW-DF2": -2.91, "RPBE": -3.05}, {"member": "OH", "note": "0.9 per nm²; O bonded to the surface's Si at 1.71 Å; its class is unchecked against measurements", "r²SCAN+rVV10": -3.92, "rev-vdW-DF2": -3.86, "vdW-DF2": -3.37, "RPBE": -3.38}, {"member": "F", "note": "0.9 per nm²; F bonded to the surface's Si at 1.61 Å; its class is unchecked against measurements", "r²SCAN+rVV10": -4.95, "rev-vdW-DF2": -5.03, "vdW-DF2": -4.8, "RPBE": -4.66}], "agreement": {"margin": 0.05, "all methods": {"on_each_member's_sign": {"agree": 4, "disagree": 0}, "on_each_pair's_order": {"agree": 6, "disagree": 0}}, "rev-vdW-DF2 against r²SCAN+rVV10": {"on_each_member's_sign": {"agree": 4, "disagree": 0}, "on_each_pair's_order": {"agree": 6, "disagree": 0}, "mean_difference": 0.005, "mean_absolute_difference_as_percent_of_the_mean_size": 1.9, "mean_absolute_difference_in_changes_between_members_as_percent_of_their_mean_size": 7.8}, "vdW-DF2 against r²SCAN+rVV10": {"on_each_member's_sign": {"agree": 4, "disagree": 0}, "on_each_pair's_order": {"agree": 6, "disagree": 0}, "mean_difference": 0.443, "mean_absolute_difference_as_percent_of_the_mean_size": 11.9, "mean_absolute_difference_in_changes_between_members_as_percent_of_their_mean_size": 26.1}, "RPBE against r²SCAN+rVV10": {"on_each_member's_sign": {"agree": 4, "disagree": 0}, "on_each_pair's_order": {"agree": 6, "disagree": 0}, "mean_difference": 0.445, "mean_absolute_difference_as_percent_of_the_mean_size": 11.9, "mean_absolute_difference_in_changes_between_members_as_percent_of_their_mean_size": 15.1}}}]}